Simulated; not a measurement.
{"series": "Core-level shifts of F in zinc-blende CdTe", "what_changes": "its site, its partner and the charge", "about": "These values are gathered from the members' own records, and the series may have further members that aren't given here. A pair of members is compared in the methods that have both. The methods disagree on it if two put it in opposite orders, each by more than any stated margin, and it's otherwise too close to tell if one is within that margin. Signs are counted likewise. A percentage is null where the mean size is within the margin. Agreement between methods doesn't show that they're right.", "quantities": [{"quantity": "its F 1s shift, against the line of F_Te(+1) in the same crystal, in eV", "methods_and_checks": ["Each is a ΔSCF shift in VASP, with a whole core hole, on r²SCAN's structure in a cell of 216 sites, and is positive for a higher binding energy. A small v is a vacancy. This method missed its lab check: r²SCAN's shifts of hosts' atoms were a mean 56% off those measured for the same bonds at surfaces, at interfaces and in films, mostly too large at charged defects and too small at neutral ones, and its shifts of guests were 89% off. That of Si–H in silicon had the wrong sign, and no metal's line was checked."], "members": [{"member": "F_Te(-1)", "note": "The F has 2 Cd at 2.21 to 2.22 Å.", "r²SCAN": -0.73, "HSE06": -0.78, "PBEsol": -0.65}, {"member": "F_Te–v_Cd(+1)", "note": "The F has 2 Cd at 2.20 Å.", "r²SCAN": -0.08, "HSE06": -0.1, "PBEsol": -0.05}, {"member": "F_Te–v_Cd(-1)", "note": "The F has 2 Cd at 2.21 to 2.22 Å.", "r²SCAN": -0.52, "HSE06": -0.54, "PBEsol": -0.48}], "agreement": {"margin": 0.1, "all methods": {"on_each_member's_sign": {"agree": 2, "disagree": 0, "too_close_to_tell": 1}, "on_each_pair's_order": {"agree": 3, "disagree": 0}}, "HSE06 against r²SCAN": {"on_each_member's_sign": {"agree": 2, "disagree": 0, "too_close_to_tell": 1}, "on_each_pair's_order": {"agree": 3, "disagree": 0}, "mean_difference": -0.03, "mean_absolute_difference_as_percent_of_the_mean_size": 6.8, "mean_absolute_difference_in_changes_between_members_as_percent_of_their_mean_size": 4.6}, "PBEsol against r²SCAN": {"on_each_member's_sign": {"agree": 2, "disagree": 0, "too_close_to_tell": 1}, "on_each_pair's_order": {"agree": 3, "disagree": 0}, "mean_difference": 0.05, "mean_absolute_difference_as_percent_of_the_mean_size": 11.3, "mean_absolute_difference_in_changes_between_members_as_percent_of_their_mean_size": 7.7}}}]}